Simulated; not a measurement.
{"series": "Defects on a site of As in zinc-blende GaAs, at the charge +2", "what_changes": "the guest", "about": "These values are gathered from the members' own records, and the series may have further members that aren't given here. A pair of members is compared in the methods that have both. The methods disagree on it if two put it in opposite orders, each by more than any stated margin, and it's otherwise too close to tell if one is within that margin. Signs are counted likewise. A percentage is null where the mean size is within the margin. Agreement between methods doesn't show that they're right.", "quantities": [{"quantity": "the relaxation volume with the Fermi level tied to the conduction band's edge, in Å³", "methods_and_checks": ["Plane-wave PAW DFT, from supercells' stresses, with each method on its own lattice. Against measurements, and as a share of their mean size, HSE06 missed the volumes of 12 dopants in Si, Ge, GaAs and diamond by 20% on average, the pressure shifts of 16 levels in Si, Ge, GaAs and InP by 19%, and the traceless dipoles of 6 defects in Si and diamond by 26%, with every clear sign right. Most of those levels' shifts are largely the band's own. No other host was checked, and so no oxide or nitride."], "members": [{"member": "Cl on a site of As", "HSE06": 50.4, "DD-r²SCAN": 48.6, "r²SCAN": 48.1}, {"member": "F on a site of As", "HSE06": 47.2, "DD-r²SCAN": 44.9, "r²SCAN": 44.2}], "agreement": {"margin": 0.7, "all methods": {"on_each_member's_sign": {"agree": 2, "disagree": 0}, "on_each_pair's_order": {"agree": 1, "disagree": 0}}, "DD-r²SCAN against HSE06": {"on_each_member's_sign": {"agree": 2, "disagree": 0}, "on_each_pair's_order": {"agree": 1, "disagree": 0}, "mean_difference": -2.05, "mean_absolute_difference_as_percent_of_the_mean_size": 4.2, "mean_absolute_difference_in_changes_between_members_as_percent_of_their_mean_size": 15.6}, "r²SCAN against HSE06": {"on_each_member's_sign": {"agree": 2, "disagree": 0}, "on_each_pair's_order": {"agree": 1, "disagree": 0}, "mean_difference": -2.65, "mean_absolute_difference_as_percent_of_the_mean_size": 5.4, "mean_absolute_difference_in_changes_between_members_as_percent_of_their_mean_size": 21.9}}}]}